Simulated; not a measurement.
{"material": "Fm-3m PbS(100) on P6₃/mmc InGaO₃(11-20)", "family": "junctions of semiconductors and insulators", "design": {"substrate": "InGaO3", "film": "PbS", "fit": 1}, "method": "One abrupt interface between two stoichiometric slabs in vacuum, at 0 K, with the film strained to the substrate. Indices are on the axes of each space group's standard setting. Each crystal was relaxed beforehand in r²SCAN+rVV10 in VASP. The learned potential PET-MAD ranked its faces and endings, and with D3 chose the arrangement, and but for magnetic metals and some other magnets set the film's thinning and inner displacements and each slab's far face, which DFT holds as they are. r²SCAN+rVV10 in our DFT code (PAW, 480 eV, dipole correction) relaxed up to 6 Å on each side of the interface, and the same atoms of each slab alone, for up to three pairs of endings. The values are those of the pair with the highest work of separation less the cost of its two cuts, which is the potential's less what the bare slabs gain in DFT. Band edges are those of the unstrained bulk crystals in HSE06, plus any spin–orbit shift, lined up by the atoms' potentials in each slab's middle, and followed to the interface along any field there. The spin–orbit shifts of PbS are HSE06's own, on that build. They're how far the whole zone's edges move, against the mean potential, when the coupling is turned on. The spin–orbit shifts of InGaO₃ are from r²SCAN in VASP.", "check_against_measurements": {"summary": "The valence offsets were compared with published measurements on 103 pairs, whatever face was measured, and the conduction offsets on 40, many of them derived from measured gaps. They were 0.91 and 0.93 eV off (root mean square). Half of the valence offsets were within 0.38 eV, but 19 missed by over 1 eV, and the worst by 3.9 eV. Sorted afterwards, those with a face that is said to be made neutral by a partly filled plane, or with a warning of a field, did no better than predicting no change, and those with a gap of over 6 eV were about 1.2 eV off. The work and the dipole are unchecked. About a fifth of the library was added after this comparison: most of its magnets, ordered alloys and semimetals, every crystal of over 24 atoms, and those with Pr, Nd or a noble gas.", "properties": {"valence offset": {"bar": "missed, with a mean error in a change of 0.92 eV, against a bar of 0.35 and 1.76 for predicting no change", "least_change_taken_as_resolved": "0.95 eV"}, "conduction offset": {"bar": "missed, with a mean error in a change of 0.70 eV, against a bar of 0.35 and 1.42 for predicting no change", "least_change_taken_as_resolved": "0.95 eV"}}}, "known_limit": "Our DFT code often warns that a k-mesh, which is shifted off Γ, lacks the crystal's symmetry. For 107 bulk crystals with that warning, the HSE06 gaps were within 0.1 eV of VASP's. Its effect on the slabs is untested.", "warnings": ["Nothing tests how far the two crystals would react in time, or whether this interface could be grown. Other faces, endings or oxygen contents can give very different values."], "caution": "Some of these results are doubtful; see the notes after them.", "substrate": {"formula": "InGaO3", "space_group": "P6_3/mmc", "lattice_lengths_A": [3.322, 3.322, 12.027], "face": "(11-20)", "cells_in_the_ending": 1, "outer_planes_before_relaxing": "In₂Ga₂O₆, In₂Ga₂O₆ at 1.7 Å", "on_the_relaxed_bare_face": "each element's outermost atom lies at a depth of 0.0 Å for O, 0.2 Å for In and 0.3 Å for Ga", "hse06_gap_eV": 3.29, "r2scan_rvv10_gap_without_spin_orbit_coupling_eV": 2.19, "spin_orbit_coupling_included": true, "bare_ionisation_energy_eV": 7.2, "bare_electron_affinity_eV": 3.92}, "film": {"formula": "PbS", "space_group": "Fm-3m", "lattice_lengths_A": [5.944, 5.944, 5.944], "face": "(100)", "cells_in_the_ending": 1, "outer_planes_before_relaxing": "PbS, PbS at 3.0 Å", "on_the_relaxed_bare_face": "each element's outermost atom lies at a depth of 0.0 Å for Pb and 0.0 Å for S", "note": "The lattice lengths are the unstrained crystal's, and the bare levels the strained film's.", "hse06_gap_eV": 0.3, "r2scan_rvv10_gap_without_spin_orbit_coupling_eV": 0.59, "spin_orbit_coupling_included": true, "bare_ionisation_energy_eV": 4.38, "bare_electron_affinity_eV": 4.08}, "fit": "4 cells of PbS(100) on 1 of InGaO₃(11-20), with [001] along [1-100], in 69.2 Å² and 174 atoms; the film is strained by +1.2% and −3.2% in the plane and +0.5% along its normal", "values": {"valence_offset_eV": 2.62, "conduction_offset_eV": -0.36, "work_of_separation_J_per_m2": 1.38, "shortest_distance_across_A": 2.42, "interface_dipole_eV": -0.2, "alignment": "straddling (type I), with the lower conduction edge in PbS and the higher valence edge in PbS"}, "standard_errors": {}, "definitions": {"valence_offset_eV": "The film's valence edge less the substrate's.", "conduction_offset_eV": "The film's conduction edge less the substrate's.", "work_of_separation_J_per_m2": "The energy to part the interface into two relaxed slabs, with the film still strained.", "shortest_distance_across_A": "The shortest distance between an atom of the substrate and one of the film.", "interface_dipole_eV": "How far joining raises the film's levels against the substrate's, from where a common vacuum level puts them."}, "search": ["the learned potential PET-MAD, with D3's dispersion, relaxed 32 placings, and has a work of separation of 1.39 J/m² for this one", "InGaO₃ ends, before relaxing and in one cell of its face, in In₂Ga₂O₆, In₂Ga₂O₆ at 1.7 Å", "PbS ends, before relaxing and in one cell of its face, in PbS, PbS at 3.0 Å"], "other_endings": [], "bonding": "shortest distance across 2.42 Å (S–Ga, the film's atom first); contacts within 1.17 times their covalent radii and 0.7 Å of both atoms' shortest: S–Ga 2.9 per nm² at 2.42 Å, Pb–O 4.3 per nm² at 2.46–2.48 Å, S–In 2.9 per nm² at 2.54 Å", "structure": {"cell_A": [[5.753, 0.0, 0.0], [0.0, 12.027, 0.0], [0.0, 0.0, 53.76]], "symbols": "In In Ga Ga O O O O O O In In Ga Ga O O O O O O In In Ga Ga O O O O O O In In Ga Ga O O O O O O In In Ga Ga O O O O O O In In Ga Ga O O O O O O In In Ga Ga O O O O O O In In Ga Ga O O O O O O In In Ga Ga O O O O O O In In Ga Ga O O O O O O In In Ga Ga O O O O O O Pb S Pb S Pb S Pb S Pb S Pb S Pb S Pb S Pb S Pb S Pb S Pb S Pb S Pb S Pb S Pb S Pb S Pb S Pb S Pb S Pb S Pb S Pb S Pb S Pb S Pb S Pb S Pb S Pb S Pb S Pb S Pb S", "substrate_atoms": 110, "positions_from_the_learned_potential_A": [[5.73, 11.67, 7.12], [0.03, 5.65, 7.12], [4.19, 2.96, 7.2], [1.57, 8.97, 7.2], [0.24, 3.33, 7.03], [5.51, 9.35, 7.03], [4.14, 1.07, 6.97], [1.91, 10.85, 6.92], [1.61, 7.08, 6.97], [3.85, 4.84, 6.92], [2.87, 0.06, 8.54], [2.88, 6.08, 8.54], [1.09, 2.98, 8.66], [4.67, 9.0, 8.65], [2.98, 2.9, 8.67], [2.77, 8.91, 8.67], [0.97, 1.01, 8.56], [4.65, 10.97, 8.83], [4.79, 7.02, 8.56], [1.11, 4.96, 8.83], [5.74, 0.05, 10.34], [0.01, 6.07, 10.34], [3.88, 3.02, 10.35], [1.87, 9.03, 10.35], [0.05, 2.94, 10.29], [5.7, 8.95, 10.29], [3.82, 1.06, 10.34], [1.88, 10.99, 10.29], [1.93, 7.07, 10.34], [3.88, 4.97, 10.29], [2.88, 0.0, 11.97], [2.88, 6.01, 11.97], [0.96, 3.01, 11.97], [4.79, 9.02, 11.97], [2.88, 3.01, 11.97], [2.88, 9.02, 11.97], [0.96, 1.05, 11.97], [4.79, 10.98, 11.97], [4.79, 7.07, 11.97], [0.96, 4.96, 11.97], [5.75, 0.0, 13.63], [5.75, 6.01, 13.63], [3.84, 3.01, 13.63], [1.92, 9.02, 13.63], [5.75, 3.01, 13.63], [5.75, 9.02, 13.63], [3.84, 1.05, 13.63], [1.92, 10.98, 13.63], [1.92, 7.07, 13.63], [3.84, 4.96, 13.63], [2.88, 0.0, 15.29], [2.88, 6.01, 15.29], [0.96, 3.01, 15.29], [4.79, 9.02, 15.29], [2.88, 3.01, 15.29], [2.88, 9.02, 15.29], [0.96, 1.05, 15.29], [4.79, 10.98, 15.29], [4.79, 7.07, 15.29], [0.96, 4.96, 15.29], [5.75, 0.0, 16.95], [5.75, 6.01, 16.95], [3.84, 3.01, 16.95], [1.92, 9.02, 16.95], [5.75, 3.01, 16.95], [5.75, 9.02, 16.95], [3.84, 1.05, 16.95], [1.92, 10.98, 16.95], [1.92, 7.07, 16.95], [3.84, 4.96, 16.95], [2.88, 0.0, 18.62], [2.88, 6.01, 18.62], [0.96, 3.01, 18.62], [4.79, 9.02, 18.62], [2.88, 3.01, 18.62], [2.88, 9.02, 18.62], [0.96, 1.05, 18.62], [4.79, 10.98, 18.62], [4.79, 7.07, 18.62], [0.96, 4.96, 18.62], [5.75, 0.02, 20.24], [0.0, 6.03, 20.24], [3.84, 3.03, 20.26], [1.91, 9.04, 20.26], [0.0, 2.97, 20.28], [5.75, 8.99, 20.28], [3.84, 1.06, 20.25], [1.91, 10.99, 20.31], [1.92, 7.07, 20.25], [3.84, 4.98, 20.31], [2.88, 0.11, 21.94], [2.87, 6.12, 21.94], [0.96, 2.98, 21.94], [4.8, 9.0, 21.94], [2.87, 2.9, 21.93], [2.88, 8.92, 21.93], [0.9, 1.03, 22.01], [4.72, 10.96, 21.83], [4.85, 7.04, 22.01], [1.03, 4.94, 21.83], [5.75, 11.74, 23.49], [0.0, 5.73, 23.49], [3.86, 3.0, 23.54], [1.89, 9.01, 23.53], [0.0, 3.25, 23.57], [5.75, 9.27, 23.57], [3.97, 1.03, 23.61], [2.02, 11.0, 23.56], [1.78, 7.05, 23.61], [3.73, 4.98, 23.56], [5.74, 5.93, 46.84], [2.87, 5.91, 46.78], [2.87, 5.92, 43.99], [5.75, 5.91, 44.05], [5.74, 5.93, 40.89], [2.87, 5.93, 40.89], [2.87, 5.93, 37.9], [5.74, 5.93, 37.9], [5.74, 5.93, 34.91], [2.87, 5.93, 34.91], [2.87, 5.93, 31.92], [5.74, 5.93, 31.92], [5.75, 5.92, 29.0], [2.89, 5.85, 29.03], [2.88, 6.02, 25.57], [0.12, 5.65, 26.04], [5.74, 11.94, 46.84], [2.87, 11.92, 46.78], [2.87, 11.94, 43.99], [5.75, 11.93, 44.05], [5.74, 11.94, 40.89], [2.87, 11.94, 40.89], [2.87, 11.94, 37.9], [5.74, 11.94, 37.9], [5.74, 11.94, 34.91], [2.87, 11.94, 34.91], [2.87, 11.94, 31.92], [5.74, 11.94, 31.92], [5.73, 11.93, 29.0], [2.85, 11.86, 29.03], [2.88, 0.01, 25.57], [5.63, 11.66, 26.04], [2.87, 8.93, 46.84], [5.75, 8.91, 46.78], [5.75, 8.93, 43.99], [2.87, 8.92, 44.05], [2.87, 8.93, 40.89], [5.74, 8.93, 40.89], [5.74, 8.93, 37.9], [2.87, 8.93, 37.9], [2.87, 8.93, 34.91], [5.74, 8.93, 34.91], [5.74, 8.93, 31.92], [2.87, 8.93, 31.92], [2.8, 9.0, 28.94], [5.71, 8.98, 29.03], [5.51, 8.88, 25.97], [2.67, 9.06, 25.83], [2.87, 2.92, 46.84], [5.75, 2.9, 46.78], [5.75, 2.92, 43.99], [2.87, 2.91, 44.05], [2.87, 2.92, 40.89], [5.74, 2.92, 40.89], [5.74, 2.92, 37.9], [2.87, 2.92, 37.9], [2.87, 2.92, 34.91], [5.74, 2.92, 34.91], [5.74, 2.92, 31.92], [2.87, 2.92, 31.92], [2.93, 2.99, 28.95], [0.03, 2.96, 29.03], [0.24, 2.87, 25.97], [3.08, 3.05, 25.83]], "relaxed_positions_A": [[5.73, 11.67, 7.12], [0.03, 5.65, 7.12], [4.19, 2.96, 7.2], [1.57, 8.97, 7.2], [0.24, 3.33, 7.03], [5.51, 9.35, 7.03], [4.14, 1.07, 6.97], [1.91, 10.85, 6.92], [1.61, 7.08, 6.97], [3.85, 4.84, 6.92], [2.87, 0.06, 8.54], [2.88, 6.08, 8.54], [1.09, 2.98, 8.66], [4.67, 9.0, 8.65], [2.98, 2.9, 8.67], [2.77, 8.91, 8.67], [0.97, 1.01, 8.56], [4.65, 10.97, 8.83], [4.79, 7.02, 8.56], [1.11, 4.96, 8.83], [5.74, 0.05, 10.34], [0.01, 6.07, 10.34], [3.88, 3.02, 10.35], [1.87, 9.03, 10.35], [0.05, 2.94, 10.29], [5.7, 8.95, 10.29], [3.82, 1.06, 10.34], [1.88, 10.99, 10.29], [1.93, 7.07, 10.34], [3.88, 4.97, 10.29], [2.88, 0.0, 11.97], [2.88, 6.01, 11.97], [0.96, 3.01, 11.97], [4.79, 9.02, 11.97], [2.88, 3.01, 11.97], [2.88, 9.02, 11.97], [0.96, 1.05, 11.97], [4.79, 10.98, 11.97], [4.79, 7.07, 11.97], [0.96, 4.96, 11.97], [5.75, 0.0, 13.63], [5.75, 6.01, 13.63], [3.84, 3.01, 13.63], [1.92, 9.02, 13.63], [5.75, 3.01, 13.63], [5.75, 9.02, 13.63], [3.84, 1.05, 13.63], [1.92, 10.98, 13.63], [1.92, 7.07, 13.63], [3.84, 4.96, 13.63], [2.88, 0.0, 15.29], [2.88, 6.01, 15.29], [0.96, 3.01, 15.29], [4.79, 9.02, 15.29], [2.88, 3.01, 15.29], [2.88, 9.02, 15.29], [0.96, 1.05, 15.29], [4.79, 10.98, 15.29], [4.79, 7.07, 15.29], [0.96, 4.96, 15.29], [5.75, 0.0, 16.95], [5.75, 6.01, 16.95], [3.84, 3.01, 16.95], [1.92, 9.02, 16.95], [5.75, 3.01, 16.95], [5.75, 9.02, 16.95], [3.84, 1.05, 16.95], [1.92, 10.98, 16.95], [1.92, 7.07, 16.95], [3.84, 4.96, 16.95], [2.88, 0.0, 18.62], [2.88, 6.01, 18.62], [0.96, 3.01, 18.62], [4.79, 9.02, 18.62], [2.88, 3.01, 18.62], [2.88, 9.02, 18.62], [0.96, 1.05, 18.62], [4.79, 10.98, 18.62], [4.79, 7.07, 18.62], [0.96, 4.96, 18.62], [5.75, 0.03, 20.26], [0.0, 6.04, 20.26], [3.84, 3.03, 20.26], [1.91, 9.04, 20.26], [0.0, 2.97, 20.28], [5.75, 8.98, 20.28], [3.84, 1.06, 20.24], [1.91, 10.99, 20.3], [1.92, 7.08, 20.24], [3.84, 4.98, 20.3], [2.89, 0.11, 21.94], [2.86, 6.12, 21.94], [0.95, 2.98, 21.95], [4.8, 9.0, 21.95], [2.87, 2.9, 21.92], [2.88, 8.91, 21.92], [0.91, 1.03, 22.01], [4.73, 10.95, 21.83], [4.84, 7.04, 22.01], [1.03, 4.94, 21.83], [5.76, 11.74, 23.5], [-0.01, 5.73, 23.5], [3.86, 2.99, 23.54], [1.89, 9.01, 23.54], [-0.0, 3.26, 23.57], [5.75, 9.27, 23.57], [3.98, 1.03, 23.59], [2.03, 10.98, 23.55], [1.77, 7.05, 23.59], [3.72, 4.97, 23.55], [5.75, 5.95, 46.85], [2.88, 5.93, 46.79], [2.88, 5.95, 44.0], [5.76, 5.94, 44.06], [5.75, 5.95, 40.9], [2.87, 5.95, 40.9], [2.87, 5.95, 37.91], [5.75, 5.95, 37.91], [5.75, 5.95, 34.92], [2.87, 5.95, 34.92], [2.87, 5.95, 31.93], [5.75, 5.95, 31.93], [5.75, 5.95, 29.04], [2.88, 5.91, 29.01], [2.85, 6.0, 25.6], [0.04, 5.75, 26.03], [5.75, 11.96, 46.85], [2.88, 11.94, 46.79], [2.88, 11.96, 44.0], [5.76, 11.95, 44.06], [5.75, 11.96, 40.9], [2.87, 11.96, 40.9], [2.87, 11.96, 37.91], [5.75, 11.96, 37.91], [5.75, 11.96, 34.92], [2.87, 11.96, 34.92], [2.87, 11.96, 31.93], [5.75, 11.96, 31.93], [5.75, 11.97, 29.04], [2.87, 11.93, 29.01], [2.9, -0.01, 25.6], [5.71, 11.77, 26.03], [2.87, 8.96, 46.85], [5.75, 8.94, 46.79], [5.75, 8.95, 44.0], [2.88, 8.94, 44.06], [2.87, 8.96, 40.9], [5.75, 8.96, 40.9], [5.75, 8.96, 37.91], [2.87, 8.96, 37.91], [2.87, 8.96, 34.92], [5.75, 8.96, 34.92], [5.75, 8.96, 31.93], [2.87, 8.96, 31.93], [2.83, 9.0, 28.99], [5.73, 8.95, 29.02], [5.58, 8.9, 26.01], [2.77, 9.0, 25.79], [2.87, 2.94, 46.85], [5.75, 2.92, 46.79], [5.75, 2.94, 44.0], [2.88, 2.93, 44.06], [2.87, 2.94, 40.9], [5.75, 2.94, 40.9], [5.75, 2.94, 37.91], [2.87, 2.94, 37.91], [2.87, 2.94, 34.92], [5.75, 2.94, 34.92], [5.75, 2.94, 31.93], [2.87, 2.94, 31.93], [2.92, 2.99, 28.99], [0.02, 2.94, 29.02], [0.17, 2.89, 26.01], [2.98, 2.98, 25.79]], "largest_force_eV_per_A": 0.047}, "notes_on_the_results": {"warnings": ["Spin–orbit coupling may close or invert PbS's gap, so its edges may be out by a few tenths of an eV.", "The comparison with measurements had no search of the whole zone, and took every spin–orbit shift from r²SCAN, so it doesn't test how the edges of PbS are found here."]}, "run_times": ["structure search with the learned potential PET-MAD and D3 (174 atoms): 444 s on 16 vCPUs (AMD EPYC).", "r²SCAN+rVV10 potentials and edges of a bulk crystal in our DFT code, 2 runs (2 to 10 atoms): 5 to 6 s each on 16 vCPUs (AMD EPYC).", "HSE06 band edges of a bulk crystal in our DFT code, 2 runs (2 to 10 atoms): 8 s each on 16 vCPUs (AMD EPYC).", "r²SCAN+rVV10 relaxation of a slab in our DFT code, 3 runs (64 to 174 atoms): 87 to 1,011 s each on 16 vCPUs (AMD EPYC).", "r²SCAN+rVV10 single point of a slab in our DFT code, 3 runs (64 to 174 atoms): 43 to 384 s each on 16 vCPUs (AMD EPYC, Intel Xeon).", "HSE06 band edges of InGaO₃, at listed points and over the zone, in our DFT code (10 atoms): 13 s on 16 vCPUs (AMD EPYC).", "HSE06 band edges of PbS, at listed points and over the zone, in our DFT code (2 atoms): 9 s on 16 vCPUs (AMD EPYC).", "HSE06 band edges of PbS over the zone, without and with spin–orbit coupling, each started from r²SCAN, in our DFT code (2 atoms): 54 s on 16 vCPUs (Intel Xeon)."]}